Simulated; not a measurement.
{"formula": "Ra2SrRuO6", "space_group": "Fm-3m", "property": "altermagnetism and spin splitting", "method": {"name": "r²SCAN", "program": "dft", "known_error": "Its classing of a given order agreed with a second analysis for all 137 antiferromagnets in our tests, so it is as sure as the calculated order and structure."}, "notes": ["These values belong to the calculated collinear order, which may well not be the real one, and another order would have others.", "In the calculated order, spins are opposed in half of the Ru–Ru pairs at 6.10 Å and in all at 8.63 Å. The real crystal's pattern can be another.", "The values leave out spin–orbit coupling.", "The remaining notes are on the crystal's structure and ground state.", "Nearly all the compounds of Ra from which the hull is built are copies of like elements' compounds, so a missing competing phase is likelier than usual.", "Without a U, r²SCAN can turn an insulating oxide or halide with moments into a metal.", "The magnetic orders were compared without spin–orbit coupling, which is strong on Ru, and can change which is lowest.", "r²SCAN can give a metal moments that are too large, or that the real one lacks, and can choose the wrong order."], "caution": "The crystal's structure or ground state is in some doubt; see the notes after the results.", "structure": {"cell": {"a": 8.627}, "sites": [["Ra", "8c", 0.25, 0.25, 0.25], ["Sr", "4a", 0, 0, 0], ["Ru", "4b", 0.5, 0.5, 0.5], ["O", "24e", 0.2778, 0, 0]], "relaxed_in": "r²SCAN", "starting_structure": "a guess, made by putting other elements into another crystal's structure, with its cell estimated from like compounds, by learned potentials and a fit to DFT's volumes"}, "values": {"is_altermagnet": false, "largest_spin_moment_within_a_sphere_μB": 1.06}, "ground_state": {"method": "r²SCAN", "program": "dft", "energy_above_hull_meV_per_atom": 0, "magnetic_order": "antiferromagnetic"}, "notes_on_the_results": {"notes": ["It isn't an altermagnet, since a translation takes one spin's atoms to the other's, which makes the two spins' bands the same at every k-point. None of the orders that were searched is one.", "The remaining notes are on the crystal's structure and ground state.", "The Ru ions lie on a symmetry axis and, by a rough count from the net moment, may have their d level partly filled. Uniform strains that split it led to no clearly lower state, but no run started from a Jahn–Teller distortion that alternates from ion to ion. So r²SCAN could have missed a gap that needs such a distortion, or an order of the orbitals or charges.", "In its magnetic order, a distortion strains the crystal by up to 0.5% and shifts atoms by up to 0.02 Å, which is averaged out in the structure that is given."]}}